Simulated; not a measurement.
{"material": "Im-3m Ta(100) on Pna2₁ MgSiN₂(100)", "family": "metals on semiconductors and insulators", "design": {"substrate": "MgSiN2", "film": "Ta", "fit": 1}, "method": "One abrupt interface between two stoichiometric slabs in vacuum, at 0 K, with the film strained to the substrate. Indices are on the axes of each space group's standard setting. Each crystal was relaxed beforehand in r²SCAN+rVV10 in VASP. The learned potential PET-MAD ranked its faces and endings, and with D3 chose the arrangement, and but for magnetic metals and some other magnets set the film's thinning and inner displacements and each slab's far face, which DFT holds as they are. r²SCAN+rVV10 in our DFT code (PAW, 480 eV, dipole correction) relaxed up to 6 Å on each side of the interface, and the same atoms of each slab alone, for up to three pairs of endings. The values are those of the pair with the highest work of separation less the cost of its two cuts, which is the potential's less what the bare slabs gain in DFT. Band edges are those of the unstrained bulk crystals in HSE06, plus any spin–orbit shift from r²SCAN in VASP, lined up by the atoms' potentials in each slab's middle, and followed to the interface along any field there.", "check_against_measurements": {"summary": "The barriers were compared with published measurements on 249 pairs, whatever face was measured and with a pair's two barriers related by its measured gap, and were 0.45 eV off for electrons and 0.53 for holes (root mean square), with the largest misses on wide gaps. Their differences between two substrates under one metal beat predicting none, though for electrons only narrowly without the gaps of over 5 eV, but those between two metals on one substrate didn't: they were 0.44 eV off against 0.38, though 70% of those measured at 0.2 eV or more had the right sign. The works were compared with those of 62 pairs, mostly from liquid drops on ceramics or glass and then raised by 28% (the median by which the solid metals' calculated surface energies exceed their liquids' measured surface tensions), and were 0.76 J/m² too high on average, most of all on nitrides, SiC and diamond, and their differences were worse than predicting none (1.04 against 0.54 J/m²). The dipole is unchecked. Where two metals' barriers were calculated to differ by 0.65 eV or more, the measured difference was typically a third of that, so a ranking of metals is the calculation's, and may not hold in real contacts. The 25 electron barriers that were calculated at 0.6 eV or less, with 1.5 eV or more for holes, were 0.5 eV too low on average. About a fifth of the library was added after this comparison: most of its magnets, ordered alloys and semimetals, every crystal of over 24 atoms, and those with Pr, Nd or a noble gas. Eleven electron barriers with those metals, seven of them Cr's, were then 0.77 eV off, or 0.43 without Cr on BN, which was 2.2 eV too low. Three more were stopped unfinished.", "properties": {"electron barrier": {"bar": "missed, with an error in a change of substrate of 0.63 eV, against a bar of 0.40 and 1.31 for predicting no change", "least_change_taken_as_resolved": "0.65 eV"}, "hole barrier": {"bar": "missed, with an error in a change of substrate of 0.80 eV, against a bar of 0.40 and 1.71 for predicting no change", "least_change_taken_as_resolved": "0.8 eV"}}, "failed": {"a barrier's change between two metals on one substrate": "an error of 0.44 eV, against a bar of 0.40 and 0.38 for predicting no change", "work of separation": "an error in a change of 1.04 J/m², against a bar of 0.45 and 0.54 for predicting no change"}}, "known_limit": "Against measurements of liquid metals on crystals with a gap, this method's works of separation did worse than predicting no change. They are those of ideal, clean faces, and can be many times the measured ones, above all on diamond, SiC and nitrides.", "warnings": ["Nothing tests how far the two crystals would react in time, or whether this interface could be grown. Other faces, endings or oxygen contents can give very different values."], "substrate": {"formula": "MgSiN2", "space_group": "Pna2_1", "lattice_lengths_A": [5.261, 6.445, 4.974], "face": "(100)", "cells_in_the_ending": 1, "outer_planes_before_relaxing": "MgSiN, N at 0.3 Å, MgSiN at 0.9 Å, N at 1.1 Å", "on_the_relaxed_bare_face": "each element's outermost atom lies at a depth of 0.0 Å for N, 0.0 Å for Mg and 0.6 Å for Si", "hse06_gap_eV": 5.59, "r2scan_rvv10_gap_without_spin_orbit_coupling_eV": 4.77, "spin_orbit_coupling_included": false, "bare_ionisation_energy_eV": 6.36, "bare_electron_affinity_eV": 0.78}, "film": {"formula": "Ta", "space_group": "Im-3m", "lattice_lengths_A": [3.294, 3.294, 3.294], "face": "(100)", "cells_in_the_ending": 1, "outer_planes_before_relaxing": "Ta, Ta at 1.6 Å", "note": "The lattice lengths are the unstrained crystal's, and the bare levels the strained film's.", "bare_work_function_eV": 4.01}, "fit": "6 cells of Ta(100) on 2 of MgSiN₂(100), with [001] along [010], in 64.1 Å² and 154 atoms; the film is strained by +0.7% and −2.2% in the plane and +1.2% along its normal", "values": {"electron_barrier_eV": 2.29, "hole_barrier_eV": 3.3, "work_of_separation_J_per_m2": 2.71, "shortest_distance_across_A": 2.07, "interface_dipole_eV": 0.95}, "standard_errors": {}, "definitions": {"electron_barrier_eV": "The substrate's conduction edge less the Fermi level.", "hole_barrier_eV": "The Fermi level less the substrate's valence edge.", "work_of_separation_J_per_m2": "The energy to part the interface into two relaxed slabs, with the film still strained.", "shortest_distance_across_A": "The shortest distance between an atom of the substrate and one of the film.", "interface_dipole_eV": "How far joining raises the film's levels against the substrate's, from where a common vacuum level puts them."}, "search": ["the learned potential PET-MAD, with D3's dispersion, relaxed 32 placings, and has a work of separation of 2.98 J/m² for this one", "MgSiN₂ ends, before relaxing and in one cell of its face, in MgSiN, N at 0.3 Å, MgSiN at 0.9 Å, N at 1.1 Å"], "other_endings": [], "bonding": "shortest distance across 2.07 Å (Ta–N, the film's atom first); contacts within 1.17 times their covalent radii and 0.7 Å of both atoms' shortest: Ta–N 10.9 per nm² at 2.07–2.73 Å, Ta–Si 9.4 per nm² at 2.60–3.23 Å, Ta–Mg 4.7 per nm² at 2.82–3.35 Å", "structure": {"cell_A": [[0.0, 6.445, 0.0], [-9.948, 0.0, 0.0], [0.0, 0.0, 43.2]], "symbols": "N Mg Si N N Si Mg N N Mg Si N N Si Mg N N Mg Si N N Si Mg N N Mg Si N N Si Mg N N Mg Si N N Si Mg N N Mg Si N N Si Mg N N Mg Si N N Si Mg N N Mg Si N N Si Mg N N Mg Si N N Si Mg N N Mg Si N N Si Mg N N Mg Si N N Si Mg N N Mg Si N N Si Mg N N Mg Si N N Si Mg N N Mg Si N N Si Mg N Ta Ta Ta Ta Ta Ta Ta Ta Ta Ta Ta Ta Ta Ta Ta Ta Ta Ta Ta Ta Ta Ta Ta Ta Ta Ta Ta Ta Ta Ta Ta Ta Ta Ta Ta Ta Ta Ta Ta Ta Ta Ta", "substrate_atoms": 112, "positions_from_the_learned_potential_A": [[-4.58, 5.49, 7.34], [-2.57, 5.61, 7.38], [-2.66, 2.47, 7.9], [-4.28, 2.6, 7.68], [-1.78, 3.86, 8.13], [-0.02, 4.11, 8.19], [-0.0, 0.76, 8.23], [-2.09, 0.97, 8.43], [-4.61, 4.2, 9.96], [-2.49, 4.06, 10.13], [-2.57, 0.79, 10.16], [-4.28, 0.61, 10.25], [-1.78, 5.84, 10.78], [-0.05, 5.63, 10.87], [-0.0, 2.42, 10.93], [-2.11, 2.22, 11.07], [-4.59, 5.44, 12.56], [-2.49, 5.65, 12.69], [-2.55, 2.41, 12.77], [-4.28, 2.61, 12.88], [-1.79, 3.84, 13.39], [-0.06, 4.03, 13.51], [-0.0, 0.79, 13.58], [-2.1, 1.0, 13.71], [-4.59, 4.22, 15.19], [-2.49, 4.01, 15.32], [-2.55, 0.81, 15.4], [-4.28, 0.62, 15.51], [-1.79, 5.83, 16.02], [-0.06, 5.64, 16.14], [-0.0, 2.43, 16.21], [-2.1, 2.22, 16.34], [-4.59, 5.44, 17.82], [-2.49, 5.65, 17.96], [-2.55, 2.41, 18.03], [-4.28, 2.61, 18.14], [-1.79, 3.84, 18.65], [-0.06, 4.03, 18.77], [-0.0, 0.79, 18.84], [-2.1, 1.0, 18.97], [-4.61, 4.24, 20.46], [-2.51, 3.99, 20.54], [-2.55, 0.8, 20.63], [-4.28, 0.64, 20.78], [-1.8, 5.81, 21.25], [-0.07, 5.64, 21.37], [-9.87, 2.44, 21.51], [-2.04, 2.21, 21.55], [-4.58, 5.48, 23.08], [-2.52, 5.54, 23.12], [-2.57, 2.38, 23.16], [-4.25, 2.7, 23.33], [-1.81, 3.73, 23.96], [-0.1, 4.09, 24.1], [-0.26, 0.79, 24.12], [-2.37, 0.95, 24.19], [-9.55, 5.49, 7.34], [-7.54, 5.61, 7.38], [-7.64, 2.47, 7.9], [-9.25, 2.6, 7.68], [-6.75, 3.86, 8.13], [-4.99, 4.11, 8.19], [-4.98, 0.76, 8.23], [-7.06, 0.97, 8.43], [-9.58, 4.2, 9.96], [-7.46, 4.06, 10.13], [-7.54, 0.79, 10.16], [-9.25, 0.61, 10.25], [-6.76, 5.84, 10.78], [-5.02, 5.63, 10.87], [-4.98, 2.42, 10.93], [-7.08, 2.22, 11.07], [-9.57, 5.44, 12.56], [-7.46, 5.65, 12.69], [-7.53, 2.41, 12.77], [-9.25, 2.61, 12.88], [-6.77, 3.84, 13.39], [-5.04, 4.03, 13.51], [-4.98, 0.79, 13.58], [-7.08, 1.0, 13.71], [-9.57, 4.22, 15.19], [-7.46, 4.01, 15.32], [-7.53, 0.81, 15.4], [-9.25, 0.62, 15.51], [-6.77, 5.83, 16.02], [-5.04, 5.64, 16.14], [-4.98, 2.43, 16.21], [-7.08, 2.22, 16.34], [-9.57, 5.44, 17.82], [-7.46, 5.65, 17.96], [-7.53, 2.41, 18.03], [-9.25, 2.61, 18.14], [-6.77, 3.84, 18.65], [-5.04, 4.03, 18.77], [-4.98, 0.79, 18.84], [-7.08, 1.0, 18.97], [-9.56, 4.22, 20.46], [-7.46, 4.04, 20.57], [-7.54, 0.81, 20.66], [-9.26, 0.62, 20.78], [-6.78, 5.84, 21.32], [-5.05, 5.65, 21.4], [-5.05, 2.45, 21.45], [-7.15, 2.24, 21.63], [-9.6, 5.45, 23.08], [-7.46, 5.65, 23.27], [-7.45, 2.36, 23.36], [-9.21, 2.56, 23.6], [-6.67, 3.79, 24.01], [-4.95, 4.11, 24.07], [-4.66, 0.87, 24.16], [-6.8, 1.04, 24.3], [-6.14, 2.77, 35.86], [-4.48, 4.38, 34.4], [-6.14, 2.77, 32.72], [-4.48, 4.39, 31.03], [-6.03, 2.81, 29.34], [-4.49, 4.43, 27.29], [-6.44, 2.85, 26.01], [-2.83, 2.77, 35.86], [-1.17, 4.38, 34.4], [-2.82, 2.77, 32.72], [-1.16, 4.39, 31.03], [-2.89, 2.8, 29.3], [-1.19, 4.32, 27.8], [-2.6, 2.88, 25.9], [-9.46, 2.77, 35.86], [-7.8, 4.38, 34.4], [-9.45, 2.77, 32.72], [-7.79, 4.39, 31.03], [-9.48, 2.75, 29.47], [-7.77, 4.35, 27.9], [-9.28, 2.73, 26.18], [-6.14, 6.0, 35.86], [-4.48, 1.16, 34.4], [-6.14, 6.0, 32.72], [-4.48, 1.16, 31.03], [-6.05, 6.01, 29.34], [-4.5, 1.15, 27.46], [-6.61, 6.3, 26.02], [-2.83, 6.0, 35.86], [-1.17, 1.16, 34.4], [-2.82, 6.0, 32.72], [-1.16, 1.16, 31.03], [-2.88, 6.02, 29.29], [-1.1, 1.19, 27.73], [-2.48, 6.26, 26.0], [-9.46, 6.0, 35.86], [-7.8, 1.16, 34.4], [-9.45, 6.0, 32.72], [-7.79, 1.16, 31.03], [-9.49, 5.96, 29.47], [-7.83, 1.16, 27.92], [-9.43, 5.66, 26.35]], "relaxed_positions_A": [[-4.58, 5.49, 7.34], [-2.57, 5.61, 7.38], [-2.66, 2.47, 7.9], [-4.28, 2.6, 7.68], [-1.78, 3.86, 8.13], [-0.02, 4.11, 8.19], [-0.0, 0.76, 8.23], [-2.09, 0.97, 8.43], [-4.61, 4.2, 9.96], [-2.49, 4.06, 10.13], [-2.57, 0.79, 10.16], [-4.28, 0.61, 10.25], [-1.78, 5.84, 10.78], [-0.05, 5.63, 10.87], [-0.0, 2.42, 10.93], [-2.11, 2.22, 11.07], [-4.59, 5.44, 12.56], [-2.49, 5.65, 12.69], [-2.55, 2.41, 12.77], [-4.28, 2.61, 12.88], [-1.79, 3.84, 13.39], [-0.06, 4.03, 13.51], [-0.0, 0.79, 13.58], [-2.1, 1.0, 13.71], [-4.59, 4.22, 15.19], [-2.49, 4.01, 15.32], [-2.55, 0.81, 15.4], [-4.28, 0.62, 15.51], [-1.79, 5.83, 16.02], [-0.06, 5.64, 16.14], [-0.0, 2.43, 16.21], [-2.1, 2.22, 16.34], [-4.59, 5.44, 17.82], [-2.49, 5.65, 17.96], [-2.55, 2.41, 18.03], [-4.28, 2.61, 18.14], [-1.79, 3.84, 18.65], [-0.06, 4.03, 18.77], [-0.0, 0.79, 18.84], [-2.1, 1.0, 18.97], [-4.61, 4.23, 20.46], [-2.5, 3.99, 20.56], [-2.54, 0.8, 20.65], [-4.28, 0.64, 20.78], [-1.8, 5.8, 21.26], [-0.06, 5.63, 21.36], [-9.84, 2.45, 21.57], [-2.02, 2.21, 21.57], [-4.55, 5.47, 23.07], [-2.49, 5.52, 23.16], [-2.54, 2.36, 23.2], [-4.21, 2.69, 23.36], [-1.77, 3.71, 24.01], [-0.07, 4.15, 24.16], [-0.2, 0.72, 24.16], [-2.32, 0.91, 24.17], [-9.55, 5.49, 7.34], [-7.54, 5.61, 7.38], [-7.64, 2.47, 7.9], [-9.25, 2.6, 7.68], [-6.75, 3.86, 8.13], [-4.99, 4.11, 8.19], [-4.98, 0.76, 8.23], [-7.06, 0.97, 8.43], [-9.58, 4.2, 9.96], [-7.46, 4.06, 10.13], [-7.54, 0.79, 10.16], [-9.25, 0.61, 10.25], [-6.76, 5.84, 10.78], [-5.02, 5.63, 10.87], [-4.98, 2.42, 10.93], [-7.08, 2.22, 11.07], [-9.57, 5.44, 12.56], [-7.46, 5.65, 12.69], [-7.53, 2.41, 12.77], [-9.25, 2.61, 12.88], [-6.77, 3.84, 13.39], [-5.04, 4.03, 13.51], [-4.98, 0.79, 13.58], [-7.08, 1.0, 13.71], [-9.57, 4.22, 15.19], [-7.46, 4.01, 15.32], [-7.53, 0.81, 15.4], [-9.25, 0.62, 15.51], [-6.77, 5.83, 16.02], [-5.04, 5.64, 16.14], [-4.98, 2.43, 16.21], [-7.08, 2.22, 16.34], [-9.57, 5.44, 17.82], [-7.46, 5.65, 17.96], [-7.53, 2.41, 18.03], [-9.25, 2.61, 18.14], [-6.77, 3.84, 18.65], [-5.04, 4.03, 18.77], [-4.98, 0.79, 18.84], [-7.08, 1.0, 18.97], [-9.55, 4.21, 20.45], [-7.46, 4.04, 20.59], [-7.54, 0.81, 20.67], [-9.26, 0.62, 20.77], [-6.77, 5.84, 21.33], [-5.03, 5.66, 21.41], [-5.04, 2.44, 21.5], [-7.16, 2.24, 21.64], [-9.56, 5.42, 23.03], [-7.44, 5.61, 23.3], [-7.45, 2.34, 23.39], [-9.19, 2.55, 23.68], [-6.64, 3.77, 24.0], [-4.9, 4.12, 24.11], [-4.63, 0.85, 24.21], [-6.8, 0.98, 24.27], [-6.17, 2.87, 35.95], [-4.51, 4.48, 34.49], [-6.16, 2.87, 32.81], [-4.5, 4.48, 31.12], [-6.07, 2.89, 29.43], [-4.52, 4.54, 27.29], [-6.47, 2.96, 26.03], [-2.85, 2.87, 35.95], [-1.19, 4.48, 34.49], [-2.85, 2.87, 32.81], [-1.19, 4.48, 31.12], [-2.9, 2.89, 29.36], [-1.23, 4.42, 27.86], [-2.61, 2.94, 25.98], [-9.48, 2.87, 35.95], [-7.82, 4.48, 34.49], [-9.48, 2.87, 32.81], [-7.82, 4.48, 31.12], [-9.5, 2.85, 29.54], [-7.74, 4.44, 27.96], [-9.22, 2.73, 26.19], [-6.17, 6.09, 35.95], [-4.51, 1.26, 34.49], [-6.16, 6.09, 32.81], [-4.5, 1.26, 31.12], [-6.07, 6.11, 29.41], [-4.51, 1.25, 27.54], [-6.61, 6.39, 26.06], [-2.85, 6.09, 35.95], [-1.19, 1.26, 34.49], [-2.85, 6.09, 32.81], [-1.19, 1.26, 31.12], [-2.9, 6.12, 29.36], [-1.12, 1.29, 27.82], [-2.44, 6.35, 26.05], [-9.48, 6.09, 35.95], [-7.82, 1.26, 34.49], [-9.48, 6.09, 32.81], [-7.82, 1.26, 31.12], [-9.51, 6.05, 29.53], [-7.82, 1.26, 27.98], [-9.41, 5.65, 26.41]], "largest_force_eV_per_A": 0.029}, "run_times": ["structure search with the learned potential PET-MAD and D3 (154 atoms): 390 s on 16 vCPUs (AMD EPYC).", "r²SCAN+rVV10 potentials and edges of a bulk crystal in our DFT code (16 atoms): 6 s on 16 vCPUs (AMD EPYC).", "HSE06 band edges of a bulk crystal in our DFT code (16 atoms): 16 s on 16 vCPUs (AMD EPYC).", "r²SCAN+rVV10 relaxation of a slab in our DFT code, 3 runs (42 to 154 atoms): 54 to 895 s each on 16 vCPUs (Intel Xeon).", "r²SCAN+rVV10 single point of a slab in our DFT code, 3 runs (42 to 154 atoms): 27 to 322 s each on 16 vCPUs (Intel Xeon)."]}